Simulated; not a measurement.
{"step": "acac* → CH3C(O)CC(CH3)O* + H*", "abbreviations": {"acac": "acetylacetonate, C5H7O2"}, "face": "Ir(111)", "method": "r²SCAN+rVV10 single points in two plane-wave PAW programs, our DFT code and VASP 6.6.1 (at 600 eV, mostly on its GW or hard potentials, with real-space projectors and from a rough start in RPBE), on a saddle and the minima on its two sides, as rev-vdW-DF2 made them from a learned potential's path. They share the slab of 96 atoms, the k-mesh and the smearing. Both values are without spin, so that they can be compared. rev-vdW-DF2 found no moment at the saddle, though r²SCAN may have a lower, magnetic state. The minima needn't be the lowest states of the reactants and products, and a star marks what is adsorbed. This tests the programs, and says nothing of the functional's own error.", "bonded": {"before": "O to 1 Ir (×2); C to 1 Ir", "top": "O to 1 Ir (×2); C to 1 Ir; H to 1 Ir", "after": "O to 1 Ir (×2); C to 1 Ir; H to 1 Ir"}, "top_above_the_minimum_before_it_eV": {"our DFT code": 0.133, "VASP": 0.131, "difference": "0.002 eV, 1.5% of their mean size"}, "top_above_the_minimum_after_it_eV": {"our DFT code": 0.457, "VASP": 0.455, "difference": "0.002 eV, 0.4% of their mean size"}, "run_times": ["r²SCAN+rVV10 single point on a slab in our DFT code, with a search for lower electronic states, 3 runs (110 atoms): 240 to 253 s each on 16 vCPUs (AMD EPYC)."]}